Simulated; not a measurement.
{"material": "R-3m Ba₂NF(10-11) on R-3m BaGeF₆(01-12)", "family": "junctions of semiconductors and insulators", "design": {"substrate": "BaGeF6", "film": "Ba2NF", "fit": 1}, "method": "One abrupt interface between two stoichiometric slabs in vacuum, at 0 K, with the film strained to the substrate. Indices are on the axes of each space group's standard setting. Each crystal was relaxed beforehand in r²SCAN+rVV10 in VASP. The learned potential PET-MAD ranked its faces and endings, and with D3 chose the arrangement, and but for magnetic metals and some other magnets set the film's thinning and inner displacements and each slab's far face, which DFT holds as they are. r²SCAN+rVV10 in our DFT code (PAW, 480 eV, dipole correction) relaxed up to 6 Å on each side of the interface, and the same atoms of each slab alone, for up to three pairs of endings. The values are those of the pair with the highest work of separation less the cost of its two cuts, which is the potential's less what the bare slabs gain in DFT. Band edges are those of the unstrained bulk crystals in HSE06, plus any spin–orbit shift from r²SCAN in VASP, lined up by the atoms' potentials in each slab's middle, and followed to the interface along any field there.", "check_against_measurements": {"summary": "The valence offsets were compared with published measurements on 103 pairs, whatever face was measured, and the conduction offsets on 40, many of them derived from measured gaps. They were 0.91 and 0.93 eV off (root mean square). Half of the valence offsets were within 0.38 eV, but 19 missed by over 1 eV, and the worst by 3.9 eV. Sorted afterwards, those with a face that is said to be made neutral by a partly filled plane, or with a warning of a field, did no better than predicting no change, and those with a gap of over 6 eV were about 1.2 eV off. The work and the dipole are unchecked. About a fifth of the library was added after this comparison: most of its magnets, ordered alloys and semimetals, every crystal of over 24 atoms, and those with Pr, Nd or a noble gas.", "properties": {"valence offset": {"bar": "missed, with a mean error in a change of 0.92 eV, against a bar of 0.35 and 1.76 for predicting no change", "least_change_taken_as_resolved": "0.95 eV"}, "conduction offset": {"bar": "missed, with a mean error in a change of 0.70 eV, against a bar of 0.35 and 1.42 for predicting no change", "least_change_taken_as_resolved": "0.95 eV"}}}, "known_limit": "Our DFT code often warns that a k-mesh, which is shifted off Γ, lacks the crystal's symmetry. For 107 bulk crystals with that warning, the HSE06 gaps were within 0.1 eV of VASP's. Its effect on the slabs is untested.", "warnings": ["Nothing tests how far the two crystals would react in time, or whether this interface could be grown. Other faces, endings or oxygen contents can give very different values."], "caution": "Some of these results are doubtful; see the notes after them.", "substrate": {"formula": "BaGeF6", "space_group": "R-3m", "lattice_lengths_A": [7.271, 7.271, 7.058], "face": "(01-12)", "cells_in_the_ending": 1, "outer_planes_before_relaxing": "F, F₂ at 1.1 Å, BaGe at 1.6 Å, F₂ at 2.2 Å (the cut goes through a plane of F₂, and leaves it partly filled, with F)", "on_the_relaxed_bare_face": "each element's outermost atom lies at a depth of 0.0 Å for F, 1.5 Å for Ge and 1.8 Å for Ba", "hse06_gap_eV": 8.56, "r2scan_rvv10_gap_without_spin_orbit_coupling_eV": 7.0, "spin_orbit_coupling_included": true, "bare_ionisation_energy_eV": 10.54, "bare_electron_affinity_eV": 1.99}, "film": {"formula": "Ba2NF", "space_group": "R-3m", "lattice_lengths_A": [3.977, 3.977, 19.709], "face": "(10-11)", "cells_in_the_ending": 2, "outer_planes_before_relaxing": "F, Ba₂ at 0.8 Å, N₂ at 1.7 Å, Ba₂ at 2.6 Å", "on_the_relaxed_bare_face": "each element's outermost atom lies at a depth of 0.0 Å for F, 0.4 Å for Ba and 1.4 Å for N", "note": "The lattice lengths are the unstrained crystal's, and the bare levels the strained film's.", "hse06_gap_eV": 1.84, "r2scan_rvv10_gap_without_spin_orbit_coupling_eV": 1.1, "spin_orbit_coupling_included": true, "bare_ionisation_energy_eV": 2.55, "bare_electron_affinity_eV": 0.71}, "fit": "4 cells of Ba₂NF(10-11) on 3 of BaGeF₆(01-12), with [2-31-1] along [2-201], in 105.0 Å² and 256 atoms; the film is strained by +3.7% and −4.6% in the plane and +0.6% along its normal", "values": {"valence_offset_eV": 6.71, "conduction_offset_eV": -0.01, "work_of_separation_J_per_m2": 0.64, "shortest_distance_across_A": 2.46, "interface_dipole_eV": -1.28, "alignment": "between types I and II, as the two conduction edges are nearly level"}, "standard_errors": {}, "definitions": {"valence_offset_eV": "The film's valence edge less the substrate's.", "conduction_offset_eV": "The film's conduction edge less the substrate's.", "work_of_separation_J_per_m2": "The energy to part the interface into two relaxed slabs, with the film still strained.", "shortest_distance_across_A": "The shortest distance between an atom of the substrate and one of the film.", "interface_dipole_eV": "How far joining raises the film's levels against the substrate's, from where a common vacuum level puts them."}, "search": ["the learned potential PET-MAD, with D3's dispersion, relaxed 32 placings, and has a work of separation of 0.97 J/m² for this one", "BaGeF₆ ends, before relaxing and in one cell of its face, in F, F₂ at 1.1 Å, BaGe at 1.6 Å, F₂ at 2.2 Å (the cut goes through a plane of F₂, and leaves it partly filled, with F)", "Ba₂NF(10-11) is made neutral by a partly filled outer plane, and ends, before relaxing and in 2 cells of its face, in F, Ba₂ at 0.8 Å, N₂ at 1.7 Å, Ba₂ at 2.6 Å"], "other_endings": [], "bonding": "shortest distance across 2.46 Å (F–Ba, the film's atom first); contacts within 1.17 times their covalent radii and 0.7 Å of both atoms' shortest: F–Ba 1.9 per nm² at 2.46–2.50 Å, Ba–F 8.6 per nm² at 2.73–3.12 Å", "structure": {"cell_A": [[4.812, 7.271, 0.0], [-9.624, 7.271, 0.0], [0.0, 0.0, 56.0]], "symbols": "F F F Ba Ge F F F F F F Ba Ge F F F F F F Ba Ge F F F F F F Ba Ge F F F F F F Ba Ge F F F F F F Ba Ge F F F F F F Ba Ge F F F F F F Ba Ge F F F F F F Ba Ge F F F F F F Ba Ge F F F F F F Ba Ge F F F F F F Ba Ge F F F F F F Ba Ge F F F F F F Ba Ge F F F F F F Ba Ge F F F F F F Ba Ge F F F F F F Ba Ge F F F F F F Ba Ge F F F F Ba Ba N N Ba Ba F F Ba Ba N N Ba Ba F F Ba Ba N N Ba Ba F F Ba Ba N N Ba Ba F F Ba Ba N N Ba Ba F F Ba Ba N N Ba Ba F F Ba Ba N N Ba Ba F F Ba Ba N N Ba Ba F F Ba Ba N N Ba Ba F F Ba Ba N N Ba Ba F F Ba Ba N N Ba Ba F F Ba Ba N N Ba Ba F F Ba Ba N N Ba Ba F F Ba Ba N N Ba Ba F", "substrate_atoms": 144, "positions_from_the_learned_potential_A": [[-1.83, 7.27, 6.65], [-4.73, 8.63, 7.7], [-4.73, 13.16, 7.7], [-3.36, 10.9, 8.41], [-0.99, 7.27, 8.18], [-6.97, 6.01, 8.89], [-2.16, 8.52, 8.88], [-1.01, 10.9, 9.72], [-0.25, 7.27, 9.85], [-3.97, 12.14, 10.81], [-3.97, 9.66, 10.81], [-2.71, 7.27, 11.31], [-0.31, 10.91, 11.41], [-1.47, 9.66, 11.96], [-6.29, 4.88, 11.96], [-0.37, 7.27, 12.83], [-4.39, 10.91, 13.05], [-3.29, 8.52, 13.89], [-3.29, 13.29, 13.89], [-2.04, 10.91, 14.48], [-4.45, 7.27, 14.48], [-5.61, 6.02, 15.06], [-0.8, 8.52, 15.06], [-4.5, 10.91, 15.91], [-3.71, 7.27, 16.13], [-2.61, 12.16, 16.97], [-2.61, 9.65, 16.97], [-1.36, 7.27, 17.56], [-3.77, 10.91, 17.56], [-0.11, 9.65, 18.14], [-4.93, 4.89, 18.14], [-3.82, 7.27, 18.99], [-3.03, 10.91, 19.2], [-1.97, 8.51, 20.2], [-6.8, 5.99, 20.15], [-0.69, 10.91, 20.54], [-3.17, 7.27, 20.67], [-4.32, 13.35, 21.27], [-4.31, 8.54, 21.28], [-3.18, 10.87, 22.17], [-2.5, 7.25, 22.41], [-6.02, 4.93, 23.01], [-1.16, 9.7, 23.16], [-4.99, 7.33, 23.73], [-2.31, 10.97, 23.73], [-3.29, 9.66, 24.5], [-3.43, 12.3, 24.28], [-1.41, 11.17, 25.29], [-6.64, 7.27, 6.65], [0.08, 1.36, 7.7], [0.08, 5.89, 7.7], [1.46, 3.63, 8.41], [-5.81, 7.27, 8.18], [2.65, 6.01, 8.89], [-6.97, 8.52, 8.88], [-5.83, 10.9, 9.72], [-5.06, 7.27, 9.85], [0.84, 4.87, 10.81], [0.85, 2.39, 10.81], [-7.52, 7.27, 11.31], [-5.12, 10.91, 11.41], [-6.29, 9.66, 11.96], [-6.29, 12.15, 11.96], [-5.18, 7.27, 12.83], [0.42, 3.64, 13.05], [-8.1, 8.52, 13.89], [1.52, 6.02, 13.89], [-6.85, 10.91, 14.48], [-9.26, 7.27, 14.48], [-5.61, 13.29, 15.06], [-5.61, 8.52, 15.06], [0.31, 3.64, 15.91], [-8.52, 7.27, 16.13], [2.2, 4.89, 16.97], [-7.42, 9.65, 16.97], [-6.17, 7.27, 17.56], [1.04, 3.64, 17.56], [-4.93, 9.65, 18.14], [-4.93, 12.16, 18.14], [-8.63, 7.27, 18.99], [1.78, 3.64, 19.2], [-6.73, 8.5, 20.09], [2.85, 5.96, 20.09], [-5.52, 10.88, 20.58], [-7.93, 7.29, 20.62], [0.5, 6.01, 21.18], [0.59, 1.32, 21.2], [1.77, 3.88, 22.44], [-7.26, 7.33, 22.34], [-6.19, 12.33, 23.99], [-5.97, 9.85, 23.44], [4.67, 7.31, 23.53], [2.34, 3.64, 24.12], [1.26, 2.17, 24.31], [1.06, 4.73, 24.8], [-6.73, 10.6, 25.81], [2.99, 7.27, 6.65], [0.08, 8.63, 7.7], [-4.73, 5.89, 7.7], [-3.36, 3.63, 8.41], [3.82, 7.27, 8.18], [-2.16, 6.01, 8.89], [2.65, 8.52, 8.88], [-1.01, 3.63, 9.72], [4.56, 7.27, 9.85], [-3.97, 4.87, 10.81], [0.85, 9.66, 10.81], [2.1, 7.27, 11.31], [-0.31, 3.63, 11.41], [-1.47, 2.39, 11.96], [-1.47, 4.88, 11.96], [4.44, 7.27, 12.83], [-4.39, 3.64, 13.05], [1.52, 8.52, 13.89], [-3.29, 6.02, 13.89], [-2.04, 3.64, 14.48], [0.36, 7.27, 14.48], [-0.8, 6.02, 15.06], [-0.8, 1.25, 15.06], [-4.5, 3.64, 15.91], [1.1, 7.27, 16.13], [-2.61, 4.89, 16.97], [-2.61, 2.38, 16.97], [3.45, 7.27, 17.56], [-3.77, 3.64, 17.56], [-0.11, 2.38, 18.14], [-0.11, 4.89, 18.14], [0.99, 7.27, 18.99], [-3.03, 3.64, 19.2], [2.92, 8.45, 20.13], [-2.0, 6.01, 20.19], [-0.71, 3.66, 20.52], [1.71, 7.23, 20.61], [-4.36, 6.07, 21.25], [0.62, 8.52, 21.24], [-3.29, 3.78, 22.25], [2.37, 7.11, 22.32], [-1.2, 4.75, 23.27], [-1.35, 2.29, 22.77], [-0.05, 7.24, 23.52], [-2.38, 3.43, 23.73], [1.36, 9.37, 24.22], [-3.24, 4.67, 24.72], [-1.32, 2.99, 25.13], [-4.94, 11.93, 49.35], [-8.53, 6.98, 49.04], [-0.25, 3.44, 48.99], [-7.85, 9.24, 47.9], [0.51, 5.59, 48.05], [-6.73, 11.6, 47.48], [-5.55, 7.99, 47.25], [4.34, 6.68, 46.64], [-1.64, 2.98, 46.6], [0.85, 1.7, 45.57], [-0.33, 5.31, 45.55], [1.94, 4.04, 44.64], [-6.45, 7.65, 44.8], [2.93, 6.33, 43.89], [-5.49, 9.97, 43.89], [-0.52, 1.47, 43.05], [-1.72, 5.1, 43.05], [0.83, 3.87, 42.18], [-7.59, 7.5, 42.18], [1.88, 6.08, 41.34], [-6.54, 9.72, 41.34], [-4.3, 8.31, 40.48], [-5.51, 11.95, 40.48], [-0.53, 3.44, 39.63], [-8.95, 7.08, 39.63], [0.82, 5.85, 38.77], [-7.6, 9.48, 38.77], [-5.35, 8.06, 37.93], [-6.55, 11.7, 37.93], [-4.32, 10.29, 37.07], [4.1, 6.66, 37.07], [-0.54, 5.42, 36.22], [0.66, 1.79, 36.22], [-6.42, 7.82, 35.36], [2.01, 4.19, 35.36], [-5.36, 10.04, 34.51], [3.06, 6.41, 34.51], [-1.92, 5.0, 33.66], [-0.72, 1.36, 33.66], [-7.77, 7.4, 32.81], [0.65, 3.77, 32.81], [-6.43, 9.8, 31.95], [1.99, 6.17, 31.95], [-5.42, 12.15, 31.15], [-4.22, 8.46, 31.29], [-9.22, 7.18, 30.28], [-0.75, 3.55, 30.35], [-7.8, 9.6, 29.31], [0.63, 5.93, 29.38], [-6.27, 11.8, 28.35], [-5.2, 8.17, 28.26], [-2.98, 6.89, 27.87], [-4.02, 10.53, 28.08], [0.44, 2.05, 27.02], [-1.28, 5.3, 26.65], [-6.34, 7.37, 25.9], [-2.53, 4.66, 49.35], [-1.32, 6.98, 49.04], [-2.65, 10.71, 48.99], [-0.63, 9.24, 47.9], [-6.71, 5.59, 48.05], [-4.32, 4.33, 47.48], [1.66, 7.99, 47.25], [-2.88, 6.68, 46.64], [-4.05, 10.25, 46.6], [-1.56, 8.97, 45.57], [-2.73, 12.58, 45.55], [-5.28, 4.04, 44.64], [0.77, 7.65, 44.8], [-4.29, 6.33, 43.89], [-3.09, 2.7, 43.89], [-2.92, 8.74, 43.05], [-4.12, 12.37, 43.05], [-1.58, 11.14, 42.18], [-0.37, 7.5, 42.18], [-5.34, 6.08, 41.34], [0.68, 9.72, 41.34], [2.91, 8.31, 40.48], [-3.1, 4.68, 40.48], [-2.93, 10.72, 39.63], [-1.73, 7.08, 39.63], [-6.4, 5.85, 38.77], [-0.39, 9.48, 38.77], [1.87, 8.06, 37.93], [-4.15, 4.43, 37.93], [-1.91, 3.02, 37.07], [-3.11, 6.66, 37.07], [-2.95, 12.69, 36.22], [-1.74, 9.06, 36.22], [0.8, 7.82, 35.36], [-5.21, 4.19, 35.36], [-2.96, 2.77, 34.51], [-4.16, 6.41, 34.51], [-4.33, 12.27, 33.66], [-3.13, 8.64, 33.66], [-0.56, 7.4, 32.81], [-1.76, 11.04, 32.81], [0.79, 9.8, 31.95], [-5.23, 6.17, 31.95], [-3.06, 4.84, 31.16], [3.05, 8.45, 31.28], [-1.97, 7.13, 30.25], [-3.18, 10.78, 30.38], [-0.61, 9.46, 29.3], [-6.6, 5.89, 29.32], [-4.02, 4.49, 28.64], [2.03, 8.12, 28.17], [4.47, 7.03, 27.67], [-1.77, 3.25, 28.14], [-2.01, 9.11, 27.0], [-3.16, 12.77, 26.95], [0.11, 7.53, 26.14]], "relaxed_positions_A": [[-1.83, 7.27, 6.65], [-4.73, 8.63, 7.7], [-4.73, 13.16, 7.7], [-3.36, 10.9, 8.41], [-0.99, 7.27, 8.18], [-6.97, 6.01, 8.89], [-2.16, 8.52, 8.88], [-1.01, 10.9, 9.72], [-0.25, 7.27, 9.85], [-3.97, 12.14, 10.81], [-3.97, 9.66, 10.81], [-2.71, 7.27, 11.31], [-0.31, 10.91, 11.41], [-1.47, 9.66, 11.96], [-6.29, 4.88, 11.96], [-0.37, 7.27, 12.83], [-4.39, 10.91, 13.05], [-3.29, 8.52, 13.89], [-3.29, 13.29, 13.89], [-2.04, 10.91, 14.48], [-4.45, 7.27, 14.48], [-5.61, 6.02, 15.06], [-0.8, 8.52, 15.06], [-4.5, 10.91, 15.91], [-3.71, 7.27, 16.13], [-2.61, 12.16, 16.97], [-2.61, 9.65, 16.97], [-1.36, 7.27, 17.56], [-3.77, 10.91, 17.56], [-0.11, 9.65, 18.14], [-4.93, 4.89, 18.14], [-3.82, 7.27, 18.99], [-3.03, 10.91, 19.2], [-1.95, 8.52, 20.1], [-6.76, 6.01, 20.06], [-0.67, 10.91, 20.62], [-3.12, 7.28, 20.66], [-4.26, 13.3, 21.24], [-4.27, 8.53, 21.24], [-3.14, 10.86, 22.12], [-2.41, 7.28, 22.34], [-6.03, 4.94, 22.99], [-1.14, 9.72, 23.11], [-4.91, 7.26, 23.88], [-2.31, 10.95, 23.71], [-3.28, 9.6, 24.4], [-3.46, 12.25, 24.24], [-1.43, 11.16, 25.25], [-6.64, 7.27, 6.65], [0.08, 1.36, 7.7], [0.08, 5.89, 7.7], [1.46, 3.63, 8.41], [-5.81, 7.27, 8.18], [2.65, 6.01, 8.89], [-6.97, 8.52, 8.88], [-5.83, 10.9, 9.72], [-5.06, 7.27, 9.85], [0.84, 4.87, 10.81], [0.85, 2.39, 10.81], [-7.52, 7.27, 11.31], [-5.12, 10.91, 11.41], [-6.29, 9.66, 11.96], [-6.29, 12.15, 11.96], [-5.18, 7.27, 12.83], [0.42, 3.64, 13.05], [-8.1, 8.52, 13.89], [1.52, 6.02, 13.89], [-6.85, 10.91, 14.48], [-9.26, 7.27, 14.48], [-5.61, 13.29, 15.06], [-5.61, 8.52, 15.06], [0.31, 3.64, 15.91], [-8.52, 7.27, 16.13], [2.2, 4.89, 16.97], [-7.42, 9.65, 16.97], [-6.17, 7.27, 17.56], [1.04, 3.64, 17.56], [-4.93, 9.65, 18.14], [-4.93, 12.16, 18.14], [-8.63, 7.27, 18.99], [1.78, 3.64, 19.2], [-6.73, 8.51, 20.05], [2.89, 5.99, 20.03], [-5.51, 10.89, 20.73], [-7.9, 7.27, 20.63], [0.57, 6.01, 21.17], [0.58, 1.26, 21.2], [1.73, 3.69, 22.2], [-7.2, 7.3, 22.3], [-6.07, 12.17, 23.42], [-6.04, 9.69, 23.3], [4.76, 7.27, 23.64], [2.36, 3.62, 23.91], [1.2, 2.27, 24.25], [1.21, 4.92, 24.42], [-6.68, 10.78, 25.58], [2.99, 7.27, 6.65], [0.08, 8.63, 7.7], [-4.73, 5.89, 7.7], [-3.36, 3.63, 8.41], [3.82, 7.27, 8.18], [-2.16, 6.01, 8.89], [2.65, 8.52, 8.88], [-1.01, 3.63, 9.72], [4.56, 7.27, 9.85], [-3.97, 4.87, 10.81], [0.85, 9.66, 10.81], [2.1, 7.27, 11.31], [-0.31, 3.63, 11.41], [-1.47, 2.39, 11.96], [-1.47, 4.88, 11.96], [4.44, 7.27, 12.83], [-4.39, 3.64, 13.05], [1.52, 8.52, 13.89], [-3.29, 6.02, 13.89], [-2.04, 3.64, 14.48], [0.36, 7.27, 14.48], [-0.8, 6.02, 15.06], [-0.8, 1.25, 15.06], [-4.5, 3.64, 15.91], [1.1, 7.27, 16.13], [-2.61, 4.89, 16.97], [-2.61, 2.38, 16.97], [3.45, 7.27, 17.56], [-3.77, 3.64, 17.56], [-0.11, 2.38, 18.14], [-0.11, 4.89, 18.14], [0.99, 7.27, 18.99], [-3.03, 3.64, 19.2], [2.92, 8.48, 20.04], [-1.96, 6.03, 20.09], [-0.66, 3.65, 20.62], [1.75, 7.25, 20.61], [-4.29, 6.04, 21.22], [0.63, 8.52, 21.21], [-3.22, 3.72, 22.12], [2.46, 7.17, 22.28], [-1.18, 4.81, 23.05], [-1.3, 2.29, 22.81], [0.01, 7.28, 23.6], [-2.34, 3.53, 23.68], [1.39, 9.5, 24.22], [-3.23, 4.85, 24.5], [-1.26, 3.27, 25.07], [-5.12, 11.91, 49.31], [-8.71, 6.96, 48.99], [-0.43, 3.42, 48.95], [-8.03, 9.22, 47.86], [0.33, 5.57, 48.01], [-6.91, 11.58, 47.44], [-5.73, 7.97, 47.21], [4.16, 6.65, 46.6], [-1.82, 2.95, 46.56], [0.67, 1.67, 45.52], [-0.5, 5.29, 45.51], [1.76, 4.02, 44.6], [-6.63, 7.62, 44.76], [2.75, 6.31, 43.85], [-5.67, 9.95, 43.85], [-0.69, 1.44, 43.01], [-1.9, 5.08, 43.01], [0.65, 3.84, 42.14], [-7.77, 7.48, 42.14], [1.7, 6.06, 41.3], [-6.72, 9.7, 41.3], [-4.48, 8.29, 40.44], [-5.69, 11.93, 40.44], [-0.71, 3.42, 39.59], [-9.13, 7.06, 39.59], [0.64, 5.82, 38.73], [-7.78, 9.46, 38.73], [-5.53, 8.04, 37.89], [-6.73, 11.68, 37.89], [-4.5, 10.27, 37.03], [3.92, 6.63, 37.03], [-0.72, 5.4, 36.18], [0.48, 1.77, 36.18], [-6.59, 7.8, 35.32], [1.83, 4.17, 35.32], [-5.54, 10.02, 34.47], [2.88, 6.38, 34.47], [-2.1, 4.98, 33.62], [-0.9, 1.34, 33.62], [-7.95, 7.38, 32.77], [0.47, 3.75, 32.77], [-6.61, 9.78, 31.91], [1.81, 6.15, 31.91], [-5.62, 12.12, 30.95], [-4.38, 8.43, 31.12], [-9.37, 7.21, 30.26], [-0.91, 3.57, 30.36], [-7.83, 9.52, 29.25], [0.58, 5.7, 29.01], [-6.42, 11.82, 28.36], [-5.33, 8.22, 28.3], [-3.07, 6.86, 27.8], [-4.03, 10.49, 28.0], [0.33, 2.06, 27.02], [-1.21, 5.35, 26.83], [-6.57, 7.39, 25.69], [-2.71, 4.63, 49.31], [-1.5, 6.96, 48.99], [-2.83, 10.69, 48.95], [-0.81, 9.22, 47.86], [-6.88, 5.57, 48.01], [-4.5, 4.31, 47.44], [1.48, 7.97, 47.21], [-3.06, 6.65, 46.6], [-4.23, 10.22, 46.56], [-1.74, 8.95, 45.52], [-2.91, 12.56, 45.51], [-5.46, 4.02, 44.6], [0.59, 7.62, 44.76], [-4.47, 6.31, 43.85], [-3.27, 2.68, 43.85], [-3.1, 8.71, 43.01], [-4.3, 12.35, 43.01], [-1.76, 11.11, 42.14], [-0.55, 7.48, 42.14], [-5.52, 6.06, 41.3], [0.5, 9.7, 41.3], [2.73, 8.29, 40.44], [-3.28, 4.65, 40.44], [-3.11, 10.69, 39.59], [-1.91, 7.06, 39.59], [-6.58, 5.82, 38.73], [-0.57, 9.46, 38.73], [1.69, 8.04, 37.89], [-4.33, 4.41, 37.89], [-2.09, 3.0, 37.03], [-3.29, 6.63, 37.03], [-3.13, 12.67, 36.18], [-1.92, 9.04, 36.18], [0.62, 7.8, 35.32], [-5.39, 4.17, 35.32], [-3.14, 2.75, 34.47], [-4.34, 6.38, 34.47], [-4.51, 12.25, 33.62], [-3.31, 8.61, 33.62], [-0.73, 7.38, 32.77], [-1.94, 11.02, 32.77], [0.61, 9.78, 31.91], [-5.4, 6.15, 31.91], [-3.24, 4.82, 31.02], [2.88, 8.4, 31.13], [-2.17, 7.17, 30.27], [-3.33, 10.81, 30.38], [-0.59, 9.35, 29.26], [-6.65, 5.85, 29.28], [-4.16, 4.49, 28.56], [1.9, 8.14, 28.24], [4.4, 7.02, 27.59], [-1.81, 3.2, 28.07], [-2.09, 9.11, 27.02], [-3.22, 12.75, 26.99], [0.12, 7.6, 26.07]], "largest_force_eV_per_A": 0.104}, "notes_on_the_results": {"warnings": ["BaGeF₆'s bare levels, and so the dipole, are those of its partly filled plane, and may be far from a real surface's. So may the line-up, where the crystals hardly bond.", "The slab of Ba₂NF carries a field, by which its levels are put 0.17 eV lower at the interface than in its middle. The values are less sure for that.", "Ba₂NF's bare levels, and so the dipole, are those of its partly filled plane, and may be far from a real surface's. So may the line-up, where the crystals hardly bond."]}, "run_times": ["structure search with the learned potential PET-MAD and D3 (256 atoms): 1,265 s on 16 vCPUs (AMD EPYC).", "r²SCAN+rVV10 potentials and edges of a bulk crystal in our DFT code, 2 runs (4 to 8 atoms): 5 s each on 16 vCPUs (AMD EPYC).", "HSE06 band edges of a bulk crystal in our DFT code, 2 runs (4 to 8 atoms): 5 to 10 s each on 16 vCPUs (AMD EPYC, Intel Xeon).", "r²SCAN+rVV10 relaxation of a slab in our DFT code, 3 runs (112 to 256 atoms): 178 to 2,151 s each on 16 vCPUs (AMD EPYC).", "r²SCAN+rVV10 single point of a slab in our DFT code (256 atoms): 198 s on 60 vCPUs (AMD EPYC).", "r²SCAN+rVV10 single point of a slab in our DFT code, 2 runs (112 to 144 atoms): 131 to 360 s each on 16 vCPUs (AMD EPYC)."]}